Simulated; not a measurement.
{"what": "One Cl atom of 5 eV hits a rearranged form of amorphous SiO₂ with F, along the normal, as an ion from a plasma would", "aimed_at": "a point 0.1 Å from the highest Si atom", "series": "Other records change one of the energy, the projectile, the angle, the aim and the surface.", "method": "Born–Oppenheimer dynamics on r²SCAN forces from plane-wave PAW DFT in VASP, at a cutoff of 400 eV, with the PAW files O_GW_new, Si_GW, H_GW, F_GW_new and Cl_h, the Γ point, Gaussian smearing of 0.08 eV and no dipole correction. Our script moved the atoms by velocity Verlet, with a varying time step. The slab was relaxed in r²SCAN, to forces of 0.12 eV/Å, and starts at rest, with no thermal or zero-point motion. The Cl arrives as a neutral atom with 5 eV far from the surface, and stands for an ion that has been neutralised on its way in. It starts spin-polarised, and the total spin is free to change. The atoms at the slab's back are on weak springs, with friction and a mass of at least 16 daltons, so that they take up the shock as a deep solid would. Atoms over 6.8 Å to the side of the first contact have a weaker friction, which takes up what would have spread sideways, unless the projectile has touched them or they're off their sites. Spin-polarised states are tried as atoms come loose. They're also tried every 70 steps while a bond is broken. If a trial's state is lower, and the atom or group that gains the moment is loose, that gets the difference back as motion, having been pulled back by too high a state. Otherwise the difference is lost. Whatever comes clear of the slab is taken out of the cell, and its energy is corrected for the rest of its way by calculating it and the slab apart. The run ends 60 fs after the last atom had 1 eV or was on its way out, or at a limit of time or steps. It goes on for up to 510 fs after the hardest collision while a halogen, or a projectile heavier than He, is driven in and most of the energy is potential, since it may then rebound. If a bond has changed, an atom other than H is over 2 Å from its place, or the slab has gained or lost an atom, it's then relaxed with its back held, which is a sudden quench.", "surface": "The slab was cut from a glass that the learned potential PET-MAD-S 1.6 quenched from the melt, and that r²SCAN+rVV10 relaxed to zero stress. Its lower part is held, and the cut bonds there are capped with H or OH. That potential chose which silanols to condense, and annealed the top, and r²SCAN+rVV10 then chose among several forms. F took the place of every silanol's OH, and one Si bears two. This is one patch of 1.5 nm² of one glass, whose sites differ from each other and from other patches'. It has strained small rings, and hollows about 5 Å deep. Its highest filled level lies at its back. All that, and any count in its name, describes the surface as it was first made. A further search with nothing added, on learned potentials and then in DFT, found a rearranged form, which is the start here. Its energy against the first, in eV a cell, is -1.61 in r²SCAN+rVV10, -1.81 in RPBE and -1.60 in rev-vdW-DF2. Back bonds broken: 3 Si–O. New ones: 3 Si–O. A real surface needn't have this form. For this impact it was repeated sideways, to 2 times the area. The cell is Si₅₈O₁₀₈F₁₂H₁₂, over 290 Å², and 10.7 Å thick. Here only 38 atoms count as its back, and the rest are free.", "known_errors": "This is one trajectory, and no yield or mean. The first collision changes smoothly with the aim and the energy, but what leaves and what damage stays can change wholly with a shift of a few tenths of an Å, as a real surface's vibrations would bring. The surface is undamaged, where one under a plasma is soon disordered. The electrons stay in their ground state, so an ion's neutralisation energy and any heating of the electrons are left out. The usual cells' sizes and frictions were tested with the learned potential NEP89 and a ZBL repulsion, on 780 impacts of Ar at 25 to 75 eV on 13 surfaces, against cells of about 800 to 1,500 atoms, which for the amorphous ones were wider but no deeper. The projectile's fate was the same in 97%, and the energy that it kept differed by a mean 0.4% of the impact's. Where either cell lost an atom off its top, both lost as many in about 70%. The counts of broken bonds differed by 28% of their mean. This sort of impact hasn't been checked against measurements.", "depths": "Depths count down from the host's top, which is the highest atom of its own elements in the slab at rest, outside any loose molecule, and are negative above that. Bonds are judged by distance.", "first_atoms_near_the_line_of_flight_in_r²SCAN": [{"atom": "F", "depth_Å": -0.84, "off_the_line_by_Å": 0.89, "bonded_to": "1 Si", "its_shortest_bond_Å": 1.57, "Bader_charge_e": -0.82}, {"atom": "Si", "depth_Å": 0.43, "off_the_line_by_Å": 0.1, "bonded_to": "3 O and 1 F", "its_shortest_bond_Å": 1.57, "Bader_charge_e": 3.24}, {"atom": "O", "depth_Å": 0.0, "off_the_line_by_Å": 1.64, "bonded_to": "2 Si", "its_shortest_bond_Å": 1.61, "Bader_charge_e": -1.61}, {"atom": "O", "depth_Å": 0.82, "off_the_line_by_Å": 1.48, "bonded_to": "2 Si", "its_shortest_bond_Å": 1.61, "Bader_charge_e": -1.61}], "outcome_in_r²SCAN": "The Cl is reflected, and keeps 0.89 eV (17.7% of its energy). Nothing else leaves within 289 fs. No bond is left broken or new.", "the_trajectory_in_r²SCAN": {"fs": 289, "steps": 109, "the_projectile's_greatest_depth_Å": -1.33, "its_closest_approaches_Å": {"F": 1.85, "O": 2.15, "Si": 2.11}, "what_came_clear": [{"what": "Cl", "through": "the top", "clear_after_fs": 229, "kinetic_energy_far_away_eV": 0.89, "degrees_from_the_normal": 24, "turned_by_degrees": 156, "cost_of_the_rest_of_its_way_when_taken_out_eV": 0.04}], "greatest_kinetic_energy_of_one_of_the_slab's_atoms_eV": {"O": {"in_the_trajectory": 0.4, "from_a_head-on_collision_of_two_free_atoms": 4.29}, "Si": {"in_the_trajectory": 0.87, "from_a_head-on_collision_of_two_free_atoms": 4.93}, "F": {"in_the_trajectory": 2.27, "from_a_head-on_collision_of_two_free_atoms": 4.54}}, "where_the_energy_is_at_the_end_eV": {"the_motion_of_all_that_left": 0.89, "the_motion_of_all_that_stayed": 1.5, "potential_energy": 1.92, "taken_up_by_friction": 0.77, "lost_in_changes_of_electronic_state": 0.0, "lost_by_the_total's_error": -0.09}, "some_steps": {"columns": ["fs", "the projectile's depth, Å", "its kinetic energy, eV", "its nearest atom, Å", "the slab's kinetic energy, eV", "the potential energy, eV"], "rows": [[1.3, -3.98, 5.05, "F 3.26", 0.0, -0.04], [13.3, -3.35, 5.05, "F 2.65", 0.01, -0.06], [25.4, -2.72, 4.53, "F 2.08", 0.03, 0.44], [35.2, -2.28, 2.71, "F 1.85", 0.7, 1.61], [42.4, -2.05, 1.61, "F 1.96", 2.0, 1.4], [70.4, -1.54, 0.59, "Si 2.12", 2.18, 2.23], [112.4, -1.33, 0.02, "O 2.19", 1.76, 3.19], [154.3, -1.46, 0.19, "O 2.47", 2.22, 2.49], [190.3, -2.01, 0.86, "F 2.75", 2.1, 1.77], [217.3, -2.56, 0.93, "F 3.35", 1.68, 2.04], [259.3, null, null, null, 1.69, 1.88]]}}, "the_hardest_collision": {"about": "The step with the greatest force on the projectile, before anything had left. Its potential energy counts from the slab at rest and the projectile far away, and is a single point in each method on r²SCAN's structures.", "fs": 35.2, "depth_Å": -2.28, "nearest_atom": "F", "distance_Å": 1.85, "r²SCAN_force_eV_per_Å": 6.9, "the_projectile's_kinetic_energy_eV": 2.71, "potential_energy_eV": {"r²SCAN": 1.61, "r²SCAN+rVV10": 1.54, "PBEsol": 1.29, "RPBE": 1.8}, "the_methods'_spread": "0.51 eV, which is 10% of the impact's energy"}, "starting_structure": {"about": "36 atoms at and beneath the first contact, relaxed in r²SCAN. All places are in Cartesian Å, with x and y from the aim, and z from the host's top. The line of flight crosses x = y = 0 at z = -0.43.", "cell": [[11.864, 12.041, 0.0], [-12.232, 12.041, 0.0], [0.0, 0.0, 24.7]], "r²SCAN_gap_on_these_k-points_eV": 6.52, "atoms": ["F 0.50 -0.74 0.84", "F -3.69 2.02 0.21", "O -1.56 0.50 0.00", "Si -0.09 -0.03 -0.43", "F 3.45 0.91 -0.51", "Si -2.84 1.12 -0.76", "O 0.88 1.19 -0.82", "O 2.52 3.25 -1.22", "O -3.81 -0.07 -1.27", "Si 2.33 1.65 -1.35", "F -3.66 -2.64 -1.39", "O -0.21 -1.11 -1.64", "O -2.27 1.99 -1.99", "O -3.66 4.17 -2.00", "Si -3.74 -1.34 -2.26", "Si 2.75 4.45 -2.29", "O 1.31 5.00 -2.78", "Si -2.58 3.32 -2.86", "O 2.48 1.29 -2.91", "Si -0.78 -1.40 -3.13", "O -1.18 4.07 -3.13", "O -5.10 -1.45 -3.13", "O -2.39 -1.25 -3.16", "O 4.81 0.17 -3.39", "O -0.34 -2.90 -3.55", "O 3.59 3.91 -3.60", "Si 0.00 5.01 -3.73", "Si 3.38 0.58 -4.04", "O -0.12 -0.36 -4.19", "O -3.24 2.88 -4.27", "O -4.75 0.74 -4.32", "Si -0.84 -4.14 -4.48", "O 2.50 -0.69 -4.56", "Si 1.06 -0.43 -5.29", "O 1.18 0.94 -6.14", "O 0.75 -1.59 -6.35"]}, "run_times": ["r²SCAN relaxation in VASP, 2 runs (190 atoms): 3,731 to 4,796 s each on 32 vCPUs (AMD EPYC, Intel Xeon).", "single points of a free atom or molecule in VASP, in several spin states (r²SCAN) (1 atoms): 28 s on 16 vCPUs (AMD EPYC).", "a leg of a r²SCAN trajectory in VASP, 5 runs (191 atoms): 7,475 to 10,957 s each on 32 vCPUs (AMD EPYC, Intel Xeon).", "single points in VASP (r²SCAN, r²SCAN+rVV10, PBEsol, RPBE), 2 runs (190 to 191 atoms): 1,447 to 2,132 s each on 32 vCPUs (AMD EPYC).", "single points of a free atom or molecule in VASP, in several spin states (r²SCAN, r²SCAN+rVV10, PBEsol, RPBE) (1 atoms): 68 s on 16 vCPUs (AMD EPYC).", "r²SCAN single point in VASP, with Bader's charges by critic2 (190 atoms): 680 s on 32 vCPUs (AMD EPYC)."]}